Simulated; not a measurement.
{"material": "P6₃/mmc Ti₂AlC(0001) on P6₃/mmc Li₃As(0001)", "family": "metals on semiconductors and insulators", "design": {"substrate": "Li3As", "film": "Ti2AlC", "fit": 1}, "method": "One abrupt interface between two stoichiometric slabs in vacuum, at 0 K, with the film strained to the substrate. Indices are on the axes of each space group's standard setting. Each crystal was relaxed beforehand in r²SCAN+rVV10 in VASP. The learned potential PET-MAD ranked its faces and endings, and with D3 chose the arrangement, and but for magnetic metals and some other magnets set the film's thinning and inner displacements and each slab's far face, which DFT holds as they are. r²SCAN+rVV10 in our DFT code (PAW, 480 eV, dipole correction) relaxed up to 6 Å on each side of the interface, and the same atoms of each slab alone, for up to three pairs of endings. The values are those of the pair with the highest work of separation less the cost of its two cuts, which is the potential's less what the bare slabs gain in DFT. Band edges are those of the unstrained bulk crystals in HSE06, plus any spin–orbit shift from r²SCAN in VASP, lined up by the atoms' potentials in each slab's middle, and followed to the interface along any field there.", "check_against_measurements": {"summary": "The barriers were compared with published measurements on 249 pairs, whatever face was measured and with a pair's two barriers related by its measured gap, and were 0.45 eV off for electrons and 0.53 for holes (root mean square), with the largest misses on wide gaps. Their differences between two substrates under one metal beat predicting none, though for electrons only narrowly without the gaps of over 5 eV, but those between two metals on one substrate didn't: they were 0.44 eV off against 0.38, though 70% of those measured at 0.2 eV or more had the right sign. The works were compared with those of 62 pairs, mostly from liquid drops on ceramics or glass and then raised by 28% (the median by which the solid metals' calculated surface energies exceed their liquids' measured surface tensions), and were 0.76 J/m² too high on average, most of all on nitrides, SiC and diamond, and their differences were worse than predicting none (1.04 against 0.54 J/m²). The dipole is unchecked. Where two metals' barriers were calculated to differ by 0.65 eV or more, the measured difference was typically a third of that, so a ranking of metals is the calculation's, and may not hold in real contacts. The 25 electron barriers that were calculated at 0.6 eV or less, with 1.5 eV or more for holes, were 0.5 eV too low on average. About a fifth of the library was added after this comparison: most of its magnets, ordered alloys and semimetals, every crystal of over 24 atoms, and those with Pr, Nd or a noble gas. Eleven electron barriers with those metals, seven of them Cr's, were then 0.77 eV off, or 0.43 without Cr on BN, which was 2.2 eV too low. Three more were stopped unfinished.", "properties": {"electron barrier": {"bar": "missed, with an error in a change of substrate of 0.63 eV, against a bar of 0.40 and 1.31 for predicting no change", "least_change_taken_as_resolved": "0.65 eV"}, "hole barrier": {"bar": "missed, with an error in a change of substrate of 0.80 eV, against a bar of 0.40 and 1.71 for predicting no change", "least_change_taken_as_resolved": "0.8 eV"}}, "failed": {"a barrier's change between two metals on one substrate": "an error of 0.44 eV, against a bar of 0.40 and 0.38 for predicting no change", "work of separation": "an error in a change of 1.04 J/m², against a bar of 0.45 and 0.54 for predicting no change"}}, "known_limit": "Against measurements of liquid metals on crystals with a gap, this method's works of separation did worse than predicting no change. They are those of ideal, clean faces, and can be many times the measured ones, above all on diamond, SiC and nitrides.", "warnings": ["Nothing tests how far the two crystals would react in time, or whether this interface could be grown. Other faces, endings or oxygen contents can give very different values."], "caution": "Some of these results are doubtful; see the notes after them.", "substrate": {"formula": "Li3As", "space_group": "P6_3/mmc", "lattice_lengths_A": [4.345, 4.345, 7.748], "face": "(0001)", "cells_in_the_ending": 1, "outer_planes_before_relaxing": "Li, LiAs at 1.3 Å, Li at 2.6 Å", "on_the_relaxed_bare_face": "each element's outermost atom lies at a depth of 0.0 Å for Li and 1.1 Å for As", "hse06_gap_eV": 1.08, "r2scan_rvv10_gap_without_spin_orbit_coupling_eV": 0.99, "spin_orbit_coupling_included": true, "bare_ionisation_energy_eV": 3.24, "bare_electron_affinity_eV": 2.16}, "film": {"formula": "Ti2AlC", "space_group": "P6_3/mmc", "lattice_lengths_A": [3.052, 3.052, 13.682], "face": "(0001)", "cells_in_the_ending": 1, "outer_planes_before_relaxing": "Ti, C at 1.1 Å, Ti at 2.3 Å", "on_the_relaxed_bare_face": "each element's outermost atom lies at a depth of 0.0 Å for Ti, 1.0 Å for C and 4.4 Å for Al", "note": "The lattice lengths are the unstrained crystal's, and the bare levels the strained film's.", "bare_work_function_eV": 4.52}, "fit": "13 cells of Ti₂AlC(0001) on 7 of Li₃As(0001), with [2-750] along [5-4-10], in 114.4 Å² and 272 atoms; the film is strained by +4.5% and +4.5% in the plane and −2.2% along its normal", "values": {"electron_barrier_eV": -0.33, "hole_barrier_eV": 1.41, "work_of_separation_J_per_m2": 1.32, "shortest_distance_across_A": 2.55, "interface_dipole_eV": 2.69}, "standard_errors": {"electron_barrier_eV": 0.33, "hole_barrier_eV": 0.33, "interface_dipole_eV": 0.33}, "definitions": {"electron_barrier_eV": "The substrate's conduction edge less the Fermi level.", "hole_barrier_eV": "The Fermi level less the substrate's valence edge.", "work_of_separation_J_per_m2": "The energy to part the interface into two relaxed slabs, with the film still strained.", "shortest_distance_across_A": "The shortest distance between an atom of the substrate and one of the film.", "interface_dipole_eV": "How far joining raises the film's levels against the substrate's, from where a common vacuum level puts them.", "standard_errors": "Rough allowances for tied endings, a field in a slab, charge in r²SCAN's bands or a semimetal's gap on the k-mesh. They aren't statistical, and leave out the method's own error."}, "search": ["the learned potential PET-MAD, with D3's dispersion, relaxed 32 placings of 2 pairs of endings, and has a work of separation of 1.85 J/m² for this one", "Li₃As ends, before relaxing and in one cell of its face, in Li, LiAs at 1.3 Å, Li at 2.6 Å", "Ti₂AlC ends, before relaxing and in one cell of its face, in Ti, C at 1.1 Å, Ti at 2.3 Å"], "other_endings": ["in the same DFT with Ti₂AlC ending in Al, Ti at 2.3 Å, which ranks 0.53 J/m² behind: electron barrier −0.11 eV, hole barrier 1.19 eV, dipole +2.34 eV and work of separation 0.72 J/m², with a bare work function of 4.39 eV for Ti₂AlC and Al–Li nearest across (its joined cell's furthest atom, of Al, moved 1.29 Å; less sure, for charge in r²SCAN's own bands, a negative barrier and a rearranged joined cell)"], "bonding": "shortest distance across 2.55 Å (Ti–Li, the film's atom first); contacts within 1.17 times their covalent radii and 0.7 Å of both atoms' shortest: Ti–Li 22.7 per nm² at 2.55–3.36 Å, Ti–As 12.2 per nm² at 2.76–3.24 Å", "structure": {"cell_A": [[-2.172, 11.289, 0.0], [-8.69, -7.526, 0.0], [0.0, 0.0, 48.0]], "symbols": "Li Li As Li Li Li As Li Li Li As Li Li Li As Li Li Li As Li Li Li As Li Li Li As Li Li Li As Li Li Li As Li Li Li As Li Li Li As Li Li Li As Li Li Li As Li Li Li As Li Li Li As Li Li Li As Li Li Li As Li Li Li As Li Li Li As Li Li Li As Li Li Li As Li Li Li As Li Li Li As Li Li Li As Li Li Li As Li Li Li As Li Li Li As Li Li Li As Li Li Li As Li Li Li As Li Li Li As Li Li Li As Li Li Li As Li Li Li As Li Li Li As Li Li Li As Li Li Li As Li Li Li As Li Li Li As Li Li Li As Li Li Li As Li Li Li As Li Al Ti C Ti Al Ti C Ti Al Ti C Ti Al Ti C Ti Al Ti C Ti Al Ti C Ti Al Ti C Ti Al Ti C Ti Al Ti C Ti Al Ti C Ti Al Ti C Ti Al Ti C Ti Al Ti C Ti Al Ti C Ti Al Ti C Ti Al Ti C Ti Al Ti C Ti Al Ti C Ti Al Ti C Ti Al Ti C Ti Al Ti C Ti Al Ti C Ti Al Ti C Ti Al Ti C Ti Al Ti C Ti Al Ti C Ti", "substrate_atoms": 168, "positions_from_the_learned_potential_A": [[-4.34, -2.51, 6.67], [-6.52, -3.76, 7.93], [-6.52, -1.25, 7.81], [-4.35, -2.51, 9.16], [-6.52, -1.25, 10.42], [-6.52, -3.76, 11.7], [-4.34, -2.51, 11.7], [-6.52, -1.25, 12.98], [-4.34, -2.51, 14.29], [-6.52, -3.76, 15.57], [-6.52, -1.25, 15.57], [-4.34, -2.51, 16.86], [-6.52, -1.25, 18.16], [-6.52, -3.76, 19.45], [-4.34, -2.51, 19.45], [-6.52, -1.25, 20.73], [-4.34, -2.51, 22.04], [-6.52, -3.76, 23.32], [-6.52, -1.25, 23.32], [-4.18, -2.52, 24.63], [-6.6, -1.75, 25.74], [-6.51, -3.86, 27.67], [-4.42, -2.38, 28.0], [-6.64, -1.21, 28.16], [-6.52, 1.25, 6.67], [-8.69, -0.0, 7.93], [-8.69, 2.51, 7.81], [-6.52, 1.25, 9.16], [-8.69, 2.51, 10.42], [-8.69, 0.0, 11.7], [-6.52, 1.25, 11.7], [-8.69, 2.51, 12.98], [-6.52, 1.25, 14.29], [-8.69, 0.0, 15.57], [-8.69, 2.51, 15.57], [-6.52, 1.25, 16.86], [-8.69, 2.51, 18.16], [-8.69, 0.0, 19.45], [-6.52, 1.25, 19.45], [-8.69, 2.51, 20.73], [-6.52, 1.25, 22.04], [-8.69, 0.0, 23.32], [-8.69, 2.51, 23.32], [-6.58, 1.15, 24.6], [-8.97, 2.58, 25.74], [-8.67, -0.08, 27.41], [-6.28, 1.27, 28.0], [-8.61, 2.2, 28.13], [-2.17, 1.25, 6.67], [-4.35, -0.0, 7.93], [-4.34, 2.51, 7.81], [-2.18, 1.25, 9.16], [-4.35, 2.51, 10.42], [-4.34, 0.0, 11.7], [-2.17, 1.25, 11.7], [-4.34, 2.51, 12.98], [-2.17, 1.25, 14.29], [-4.34, 0.0, 15.57], [-4.34, 2.51, 15.57], [-2.17, 1.25, 16.86], [-4.34, 2.51, 18.16], [-4.34, 0.0, 19.45], [-2.17, 1.25, 19.45], [-4.34, 2.51, 20.73], [-2.17, 1.25, 22.04], [-4.34, 0.0, 23.32], [-4.34, 2.51, 23.32], [-2.27, 1.37, 24.59], [-4.69, 2.85, 25.75], [-4.29, -0.01, 27.0], [-2.13, 1.11, 27.92], [-4.14, 2.6, 28.15], [-4.34, 5.02, 6.67], [-6.52, 3.76, 7.93], [-6.52, 6.27, 7.81], [-4.35, 5.01, 9.16], [-6.52, 6.27, 10.42], [-6.52, 3.76, 11.7], [-4.34, 5.02, 11.7], [-6.52, 6.27, 12.98], [-4.34, 5.02, 14.29], [-6.52, 3.76, 15.57], [-6.52, 6.27, 15.57], [-4.34, 5.02, 16.86], [-6.52, 6.27, 18.16], [-6.52, 3.76, 19.45], [-4.34, 5.02, 19.45], [-6.52, 6.27, 20.73], [-4.34, 5.02, 22.04], [-6.52, 3.76, 23.32], [-6.52, 6.27, 23.32], [-4.25, 5.11, 24.49], [-6.44, 5.92, 25.76], [-6.48, 3.83, 27.77], [-4.32, 5.07, 27.09], [-6.18, 6.43, 28.15], [-8.69, 5.02, 6.67], [-2.17, 11.29, 7.93], [-8.69, -5.02, 7.81], [-8.69, 5.01, 9.16], [-8.69, -5.02, 10.42], [0.0, 0.0, 11.7], [-8.69, 5.02, 11.7], [-8.69, -5.02, 12.98], [-8.69, 5.02, 14.29], [0.0, 0.0, 15.57], [-8.69, -5.02, 15.57], [-8.69, 5.02, 16.86], [-8.69, -5.02, 18.16], [0.0, 0.0, 19.45], [-8.69, 5.02, 19.45], [-8.69, -5.02, 20.73], [-8.69, 5.02, 22.04], [0.0, 0.0, 23.32], [-8.69, -5.02, 23.32], [-8.72, 5.04, 24.47], [-8.67, -4.83, 25.75], [-10.69, 3.79, 27.75], [-8.6, 5.01, 28.17], [-8.87, -4.83, 28.15], [-8.69, -2.51, 6.67], [-2.17, 3.76, 7.93], [-2.17, 6.27, 7.81], [-8.69, -2.51, 9.16], [-2.18, 6.27, 10.42], [-2.17, 3.76, 11.7], [-8.69, -2.51, 11.7], [-2.17, 6.27, 12.98], [-8.69, -2.51, 14.29], [-2.17, 3.76, 15.57], [-2.17, 6.27, 15.57], [-8.69, -2.51, 16.86], [-2.17, 6.27, 18.16], [-2.17, 3.76, 19.45], [-8.69, -2.51, 19.45], [-2.17, 6.27, 20.73], [-8.69, -2.51, 22.04], [-2.17, 3.76, 23.32], [-2.17, 6.27, 23.32], [-8.77, -2.47, 24.49], [-2.14, 6.19, 25.74], [-2.19, 3.84, 27.49], [-8.68, -2.54, 27.09], [-2.16, 6.31, 28.07], [-2.17, 8.78, 6.67], [-4.35, 7.52, 7.93], [-2.17, -1.25, 7.81], [-2.18, 8.78, 9.16], [-2.18, -1.25, 10.42], [-4.34, 7.53, 11.7], [-2.17, 8.78, 11.7], [-2.17, -1.25, 12.98], [-2.17, 8.78, 14.29], [-4.34, 7.53, 15.57], [-2.17, -1.25, 15.57], [-2.17, 8.78, 16.86], [-2.17, -1.25, 18.16], [-4.34, 7.53, 19.45], [-2.17, 8.78, 19.45], [-2.17, -1.25, 20.73], [-2.17, 8.78, 22.04], [-4.34, 7.53, 23.32], [-2.17, -1.25, 23.32], [-2.16, 8.63, 24.52], [-1.6, -0.98, 25.76], [-4.25, 7.58, 27.27], [-2.08, 8.8, 27.15], [-2.12, -1.42, 28.15], [-0.77, 3.35, 41.33], [-2.45, 2.57, 39.16], [-2.28, 4.41, 38.03], [-0.78, 3.35, 36.91], [-2.45, 2.57, 34.71], [-0.77, 3.38, 32.49], [-2.26, 4.42, 31.29], [-2.38, 2.56, 30.31], [-2.61, 0.74, 41.33], [-4.28, -0.03, 39.16], [-4.12, 1.8, 38.03], [-2.61, 0.74, 36.91], [-4.28, -0.03, 34.71], [-2.65, 0.73, 32.48], [-4.12, 1.79, 31.3], [-4.3, -0.04, 30.18], [-10.29, 4.22, 41.33], [-1.11, -0.32, 39.16], [-0.94, 1.51, 38.03], [-10.3, 4.21, 36.91], [-1.11, -0.32, 34.71], [-10.33, 4.2, 32.57], [-0.92, 1.53, 31.42], [-1.1, -0.23, 30.35], [-4.44, -1.86, 41.33], [-6.12, -2.64, 39.16], [-5.95, -0.8, 38.03], [-4.45, -1.86, 36.91], [-6.12, -2.64, 34.71], [-4.44, -1.83, 32.48], [-5.95, -0.8, 31.3], [-6.05, -2.69, 30.35], [-3.44, 9.14, 41.33], [-5.12, 8.36, 39.16], [-2.78, -1.09, 38.03], [-3.45, 9.13, 36.91], [-5.12, 8.36, 34.71], [-3.46, 9.12, 32.46], [-2.79, -1.09, 31.29], [-5.18, 8.32, 30.31], [-8.96, 1.32, 41.33], [-1.94, 8.07, 39.16], [-10.47, 2.38, 38.03], [-8.96, 1.32, 36.91], [-1.95, 8.07, 34.71], [-9.0, 1.31, 32.49], [-10.49, 2.4, 31.36], [-1.95, 8.14, 30.2], [-6.28, -4.47, 41.33], [-7.96, -5.24, 39.16], [-7.79, -3.41, 38.03], [-6.29, -4.47, 36.91], [-7.96, -5.24, 34.71], [-6.29, -4.43, 32.57], [-7.77, -3.39, 31.36], [-7.86, -5.29, 30.42], [-5.28, 6.53, 41.33], [-6.96, 5.76, 39.16], [-4.62, -3.7, 38.03], [-5.29, 6.53, 36.91], [-6.96, 5.76, 34.71], [-5.25, 6.51, 32.49], [-4.61, -3.73, 31.42], [-7.04, 5.69, 30.43], [-2.1, 6.24, 41.33], [-3.78, 5.47, 39.16], [-3.62, 7.3, 38.03], [-2.11, 6.24, 36.91], [-3.78, 5.47, 34.71], [-2.11, 6.24, 32.41], [-3.61, 7.28, 31.28], [-3.83, 5.42, 30.19], [-7.62, -1.57, 41.33], [-9.3, -2.35, 39.16], [-9.13, -0.51, 38.03], [-7.63, -1.58, 36.91], [-9.3, -2.35, 34.71], [-7.63, -1.56, 32.46], [-9.15, -0.5, 31.29], [-9.24, -2.36, 30.19], [-7.12, 3.93, 41.33], [-8.8, 3.15, 39.16], [-8.63, 4.99, 38.03], [-7.13, 3.92, 36.91], [-8.8, 3.15, 34.71], [-7.1, 3.9, 32.57], [-8.63, 4.99, 31.56], [-8.8, 3.27, 30.42], [-3.94, 3.64, 41.33], [-5.62, 2.86, 39.16], [-5.45, 4.7, 38.03], [-3.95, 3.63, 36.91], [-5.62, 2.86, 34.71], [-3.93, 3.63, 32.46], [-5.45, 4.67, 31.37], [-5.7, 2.82, 30.36], [-5.78, 1.03, 41.33], [-7.46, 0.26, 39.16], [-7.29, 2.09, 38.03], [-5.79, 1.03, 36.91], [-7.46, 0.26, 34.71], [-5.77, 1.0, 32.49], [-7.32, 2.1, 31.43], [-7.48, 0.34, 30.32]], "relaxed_positions_A": [[-4.34, -2.51, 6.67], [-6.52, -3.76, 7.93], [-6.52, -1.25, 7.81], [-4.35, -2.51, 9.16], [-6.52, -1.25, 10.42], [-6.52, -3.76, 11.7], [-4.34, -2.51, 11.7], [-6.52, -1.25, 12.98], [-4.34, -2.51, 14.29], [-6.52, -3.76, 15.57], [-6.52, -1.25, 15.57], [-4.34, -2.51, 16.86], [-6.52, -1.25, 18.16], [-6.52, -3.76, 19.45], [-4.34, -2.51, 19.45], [-6.52, -1.25, 20.73], [-4.34, -2.51, 22.04], [-6.52, -3.76, 23.32], [-6.52, -1.25, 23.32], [-4.1, -2.55, 24.77], [-6.54, -1.84, 25.77], [-6.52, -3.88, 27.67], [-4.45, -2.38, 27.98], [-6.64, -1.19, 28.13], [-6.52, 1.25, 6.67], [-8.69, -0.0, 7.93], [-8.69, 2.51, 7.81], [-6.52, 1.25, 9.16], [-8.69, 2.51, 10.42], [-8.69, 0.0, 11.7], [-6.52, 1.25, 11.7], [-8.69, 2.51, 12.98], [-6.52, 1.25, 14.29], [-8.69, 0.0, 15.57], [-8.69, 2.51, 15.57], [-6.52, 1.25, 16.86], [-8.69, 2.51, 18.16], [-8.69, 0.0, 19.45], [-6.52, 1.25, 19.45], [-8.69, 2.51, 20.73], [-6.52, 1.25, 22.04], [-8.69, 0.0, 23.32], [-8.69, 2.51, 23.32], [-6.65, 1.11, 24.75], [-8.98, 2.62, 25.77], [-8.68, -0.07, 27.39], [-6.26, 1.28, 27.99], [-8.58, 2.18, 28.12], [-2.17, 1.25, 6.67], [-4.35, -0.0, 7.93], [-4.34, 2.51, 7.81], [-2.18, 1.25, 9.16], [-4.35, 2.51, 10.42], [-4.34, 0.0, 11.7], [-2.17, 1.25, 11.7], [-4.34, 2.51, 12.98], [-2.17, 1.25, 14.29], [-4.34, 0.0, 15.57], [-4.34, 2.51, 15.57], [-2.17, 1.25, 16.86], [-4.34, 2.51, 18.16], [-4.34, 0.0, 19.45], [-2.17, 1.25, 19.45], [-4.34, 2.51, 20.73], [-2.17, 1.25, 22.04], [-4.34, 0.0, 23.32], [-4.34, 2.51, 23.32], [-2.28, 1.44, 24.73], [-4.85, 2.85, 25.78], [-4.29, -0.01, 27.04], [-2.14, 1.07, 27.9], [-4.13, 2.59, 28.12], [-4.34, 5.02, 6.67], [-6.52, 3.76, 7.93], [-6.52, 6.27, 7.81], [-4.35, 5.01, 9.16], [-6.52, 6.27, 10.42], [-6.52, 3.76, 11.7], [-4.34, 5.02, 11.7], [-6.52, 6.27, 12.98], [-4.34, 5.02, 14.29], [-6.52, 3.76, 15.57], [-6.52, 6.27, 15.57], [-4.34, 5.02, 16.86], [-6.52, 6.27, 18.16], [-6.52, 3.76, 19.45], [-4.34, 5.02, 19.45], [-6.52, 6.27, 20.73], [-4.34, 5.02, 22.04], [-6.52, 3.76, 23.32], [-6.52, 6.27, 23.32], [-4.26, 5.09, 24.54], [-6.46, 5.9, 25.78], [-6.52, 3.84, 27.73], [-4.32, 5.05, 27.15], [-6.18, 6.46, 28.15], [-8.69, 5.02, 6.67], [-2.17, 11.29, 7.93], [-8.69, -5.02, 7.81], [-8.69, 5.01, 9.16], [-8.69, -5.02, 10.42], [0.0, 0.0, 11.7], [-8.69, 5.02, 11.7], [-8.69, -5.02, 12.98], [-8.69, 5.02, 14.29], [0.0, 0.0, 15.57], [-8.69, -5.02, 15.57], [-8.69, 5.02, 16.86], [-8.69, -5.02, 18.16], [0.0, 0.0, 19.45], [-8.69, 5.02, 19.45], [-8.69, -5.02, 20.73], [-8.69, 5.02, 22.04], [0.0, 0.0, 23.32], [-8.69, -5.02, 23.32], [-8.72, 5.02, 24.54], [-8.56, -4.84, 25.77], [-10.67, 3.82, 27.72], [-8.6, 5.02, 28.24], [-8.92, -4.85, 28.16], [-8.69, -2.51, 6.67], [-2.17, 3.76, 7.93], [-2.17, 6.27, 7.81], [-8.69, -2.51, 9.16], [-2.18, 6.27, 10.42], [-2.17, 3.76, 11.7], [-8.69, -2.51, 11.7], [-2.17, 6.27, 12.98], [-8.69, -2.51, 14.29], [-2.17, 3.76, 15.57], [-2.17, 6.27, 15.57], [-8.69, -2.51, 16.86], [-2.17, 6.27, 18.16], [-2.17, 3.76, 19.45], [-8.69, -2.51, 19.45], [-2.17, 6.27, 20.73], [-8.69, -2.51, 22.04], [-2.17, 3.76, 23.32], [-2.17, 6.27, 23.32], [-8.75, -2.47, 24.53], [-2.13, 6.19, 25.77], [-2.17, 3.84, 27.45], [-8.67, -2.54, 27.14], [-2.16, 6.3, 28.1], [-2.17, 8.78, 6.67], [-4.35, 7.52, 7.93], [-2.17, -1.25, 7.81], [-2.18, 8.78, 9.16], [-2.18, -1.25, 10.42], [-4.34, 7.53, 11.7], [-2.17, 8.78, 11.7], [-2.17, -1.25, 12.98], [-2.17, 8.78, 14.29], [-4.34, 7.53, 15.57], [-2.17, -1.25, 15.57], [-2.17, 8.78, 16.86], [-2.17, -1.25, 18.16], [-4.34, 7.53, 19.45], [-2.17, 8.78, 19.45], [-2.17, -1.25, 20.73], [-2.17, 8.78, 22.04], [-4.34, 7.53, 23.32], [-2.17, -1.25, 23.32], [-2.17, 8.65, 24.58], [-1.52, -0.87, 25.79], [-4.27, 7.56, 27.24], [-2.11, 8.81, 27.22], [-2.14, -1.43, 28.11], [-0.76, 3.34, 41.35], [-2.44, 2.57, 39.17], [-2.27, 4.4, 38.05], [-0.77, 3.34, 36.93], [-2.44, 2.57, 34.72], [-0.77, 3.37, 32.48], [-2.27, 4.41, 31.28], [-2.39, 2.55, 30.29], [-2.6, 0.73, 41.35], [-4.28, -0.04, 39.17], [-4.11, 1.8, 38.05], [-2.61, 0.73, 36.93], [-4.28, -0.04, 34.72], [-2.65, 0.73, 32.47], [-4.12, 1.79, 31.31], [-4.3, -0.04, 30.2], [-10.29, 4.21, 41.35], [-1.1, -0.33, 39.17], [-0.94, 1.51, 38.05], [-10.3, 4.21, 36.93], [-1.1, -0.33, 34.72], [-10.34, 4.2, 32.57], [-0.93, 1.52, 31.4], [-1.1, -0.24, 30.33], [-4.44, -1.87, 41.35], [-6.12, -2.64, 39.17], [-5.95, -0.81, 38.05], [-4.45, -1.87, 36.93], [-6.12, -2.64, 34.72], [-4.44, -1.83, 32.48], [-5.96, -0.81, 31.3], [-6.06, -2.69, 30.34], [-3.44, 9.13, 41.35], [-5.11, 8.36, 39.17], [-2.77, -1.1, 38.05], [-3.44, 9.13, 36.93], [-5.12, 8.36, 34.72], [-3.46, 9.11, 32.45], [-2.78, -1.1, 31.29], [-5.17, 8.31, 30.29], [-8.95, 1.31, 41.35], [-1.94, 8.07, 39.17], [-10.46, 2.37, 38.05], [-8.96, 1.31, 36.93], [-1.94, 8.07, 34.72], [-8.99, 1.3, 32.49], [-10.49, 2.39, 31.35], [-1.93, 8.15, 30.19], [-6.28, -4.48, 41.35], [-7.95, -5.25, 39.17], [-7.79, -3.41, 38.05], [-6.28, -4.48, 36.93], [-7.96, -5.25, 34.72], [-6.28, -4.44, 32.57], [-7.78, -3.4, 31.35], [-7.85, -5.3, 30.42], [-5.27, 6.52, 41.35], [-6.95, 5.75, 39.17], [-4.61, -3.7, 38.05], [-5.28, 6.52, 36.93], [-6.95, 5.75, 34.72], [-5.25, 6.51, 32.48], [-4.61, -3.72, 31.4], [-7.04, 5.67, 30.43], [-2.1, 6.23, 41.35], [-3.78, 5.46, 39.17], [-3.61, 7.3, 38.05], [-2.11, 6.23, 36.93], [-3.78, 5.46, 34.72], [-2.11, 6.23, 32.4], [-3.61, 7.28, 31.26], [-3.85, 5.41, 30.17], [-7.61, -1.58, 41.35], [-9.29, -2.35, 39.17], [-9.12, -0.52, 38.05], [-7.62, -1.58, 36.93], [-9.29, -2.35, 34.72], [-7.64, -1.56, 32.46], [-9.15, -0.52, 31.28], [-9.24, -2.39, 30.17], [-7.11, 3.92, 41.35], [-8.79, 3.15, 39.17], [-8.62, 4.98, 38.05], [-7.12, 3.92, 36.93], [-8.79, 3.15, 34.72], [-7.1, 3.89, 32.58], [-8.63, 4.98, 31.58], [-8.81, 3.26, 30.42], [-3.94, 3.63, 41.35], [-5.62, 2.86, 39.17], [-5.45, 4.69, 38.05], [-3.94, 3.63, 36.93], [-5.62, 2.86, 34.72], [-3.92, 3.63, 32.46], [-5.45, 4.67, 31.36], [-5.69, 2.82, 30.34], [-5.78, 1.02, 41.35], [-7.45, 0.25, 39.17], [-7.29, 2.08, 38.05], [-5.78, 1.02, 36.93], [-7.45, 0.25, 34.72], [-5.76, 0.99, 32.48], [-7.31, 2.09, 31.41], [-7.48, 0.32, 30.3]], "largest_force_eV_per_A": 0.031}, "notes_on_the_results": {"warnings": ["The Fermi level has reached r²SCAN's own conduction band, whose carriers hold it back, so the barriers are less sure. The edges are read just behind the relaxed atoms.", "A negative barrier's size isn't reliable, since the edges were corrected after the charge had settled, and the k-mesh misses the band's extremum. It means that there is little or no barrier, and that the other is about the gap."]}, "run_times": ["structure search with the learned potential PET-MAD and D3 (272 atoms): 332 s on 16 vCPUs (Intel Xeon).", "r²SCAN+rVV10 potentials and edges of a bulk crystal in our DFT code (8 atoms): 4 s on 16 vCPUs (AMD EPYC).", "HSE06 band edges of a bulk crystal in our DFT code (8 atoms): 6 s on 16 vCPUs (AMD EPYC).", "r²SCAN+rVV10 relaxation of a slab in our DFT code, 5 runs (104 to 272 atoms): 80 to 1,001 s each on 16 vCPUs (AMD EPYC, Intel Xeon).", "r²SCAN+rVV10 single point of a slab in our DFT code, 2 runs (272 atoms): 362 to 449 s each on 60 vCPUs (Intel Xeon).", "r²SCAN+rVV10 single point of a slab in our DFT code, 3 runs (104 to 168 atoms): 137 to 176 s each on 16 vCPUs (AMD EPYC, Intel Xeon)."]}